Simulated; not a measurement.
{"material": "Fm-3m Fe₃Si(110) on P2₁/c LaTaO₄(100)", "family": "metals on semiconductors and insulators", "design": {"substrate": "LaTaO4", "film": "Fe3Si", "fit": 1}, "method": "One abrupt interface between two stoichiometric slabs in vacuum, at 0 K, with the film strained to the substrate. Indices are on the axes of each space group's standard setting. Each crystal was relaxed beforehand in r²SCAN+rVV10 in VASP. The learned potential PET-MAD ranked its faces and endings, and with D3 chose the arrangement, and but for magnetic metals and some other magnets set the film's thinning and inner displacements and each slab's far face, which DFT holds as they are. r²SCAN+rVV10 in our DFT code (PAW, 480 eV, dipole correction) relaxed up to 6 Å on each side of the interface, and the same atoms of each slab alone, for up to three pairs of endings. The values are those of the pair with the highest work of separation less the cost of its two cuts, which is the potential's less what the bare slabs gain in DFT. Band edges are those of the unstrained bulk crystals in HSE06, plus any spin–orbit shift from r²SCAN in VASP, lined up by the atoms' potentials in each slab's middle, and followed to the interface along any field there.", "check_against_measurements": {"summary": "The barriers were compared with published measurements on 249 pairs, whatever face was measured and with a pair's two barriers related by its measured gap, and were 0.45 eV off for electrons and 0.53 for holes (root mean square), with the largest misses on wide gaps. Their differences between two substrates under one metal beat predicting none, though for electrons only narrowly without the gaps of over 5 eV, but those between two metals on one substrate didn't: they were 0.44 eV off against 0.38, though 70% of those measured at 0.2 eV or more had the right sign. The works were compared with those of 62 pairs, mostly from liquid drops on ceramics or glass and then raised by 28% (the median by which the solid metals' calculated surface energies exceed their liquids' measured surface tensions), and were 0.76 J/m² too high on average, most of all on nitrides, SiC and diamond, and their differences were worse than predicting none (1.04 against 0.54 J/m²). The dipole is unchecked. Where two metals' barriers were calculated to differ by 0.65 eV or more, the measured difference was typically a third of that, so a ranking of metals is the calculation's, and may not hold in real contacts. The 25 electron barriers that were calculated at 0.6 eV or less, with 1.5 eV or more for holes, were 0.5 eV too low on average. About a fifth of the library was added after this comparison: most of its magnets, ordered alloys and semimetals, every crystal of over 24 atoms, and those with Pr, Nd or a noble gas. Eleven electron barriers with those metals, seven of them Cr's, were then 0.77 eV off, or 0.43 without Cr on BN, which was 2.2 eV too low. Three more were stopped unfinished.", "properties": {"electron barrier": {"bar": "missed, with an error in a change of substrate of 0.63 eV, against a bar of 0.40 and 1.31 for predicting no change", "least_change_taken_as_resolved": "0.65 eV"}, "hole barrier": {"bar": "missed, with an error in a change of substrate of 0.80 eV, against a bar of 0.40 and 1.71 for predicting no change", "least_change_taken_as_resolved": "0.8 eV"}}, "failed": {"a barrier's change between two metals on one substrate": "an error of 0.44 eV, against a bar of 0.40 and 0.38 for predicting no change", "work of separation": "an error in a change of 1.04 J/m², against a bar of 0.45 and 0.54 for predicting no change"}}, "known_limit": "Against measurements of liquid metals on crystals with a gap, this method's works of separation did worse than predicting no change. They are those of ideal, clean faces, and can be many times the measured ones, above all on diamond, SiC and nitrides.", "warnings": ["r²SCAN often makes a magnetic metal's moments too large, as it may Fe₃Si's.", "Nothing tests how far the two crystals would react in time, or whether this interface could be grown. Other faces, endings or oxygen contents can give very different values."], "substrate": {"formula": "LaTaO4", "space_group": "P2_1/c", "lattice_lengths_A": [7.617, 5.561, 7.799], "face": "(100)", "cells_in_the_ending": 1, "outer_planes_before_relaxing": "La₂O₂, O₂ at 0.3 Å, Ta₂O₂ at 1.6 Å, O₂ at 2.5 Å", "on_the_relaxed_bare_face": "each element's outermost atom lies at a depth of 0.0 Å for O, 0.6 Å for La and 1.4 Å for Ta", "hse06_gap_eV": 5.0, "r2scan_rvv10_gap_without_spin_orbit_coupling_eV": 3.98, "spin_orbit_coupling_included": true, "bare_ionisation_energy_eV": 7.08, "bare_electron_affinity_eV": 2.08}, "film": {"formula": "Fe3Si", "space_group": "Fm-3m", "lattice_lengths_A": [5.609, 5.609, 5.609], "face": "(110)", "cells_in_the_ending": 1, "outer_planes_before_relaxing": "Fe₃Si, Fe₃Si at 2.0 Å", "on_the_relaxed_bare_face": "each element's outermost atom lies at a depth of 0.0 Å for Fe and 0.1 Å for Si", "note": "The lattice lengths are the unstrained crystal's, and the bare levels the strained film's.", "bare_work_function_eV": 4.85}, "fit": "2 cells of Fe₃Si(110) on 1 of LaTaO₄(100), with [001] along [010], in 43.4 Å² and 120 atoms; the film is strained by −0.8% and −1.7% in the plane and +1.4% along its normal", "values": {"electron_barrier_eV": 0.6, "hole_barrier_eV": 4.39, "work_of_separation_J_per_m2": 1.36, "shortest_distance_across_A": 1.96, "interface_dipole_eV": 2.17}, "standard_errors": {}, "definitions": {"electron_barrier_eV": "The substrate's conduction edge less the Fermi level.", "hole_barrier_eV": "The Fermi level less the substrate's valence edge.", "work_of_separation_J_per_m2": "The energy to part the interface into two relaxed slabs, with the film still strained.", "shortest_distance_across_A": "The shortest distance between an atom of the substrate and one of the film.", "interface_dipole_eV": "How far joining raises the film's levels against the substrate's, from where a common vacuum level puts them."}, "search": ["the learned potential PET-MAD, with D3's dispersion, relaxed 32 placings, and has a work of separation of 1.36 J/m² for this one", "LaTaO₄ ends, before relaxing and in one cell of its face, in La₂O₂, O₂ at 0.3 Å, Ta₂O₂ at 1.6 Å, O₂ at 2.5 Å", "Fe₃Si ends, before relaxing and in one cell of its face, in Fe₃Si, Fe₃Si at 2.0 Å", "the potential has no spin, and was given Cr in place of Fe", "in the search, magnetic Fe₃Si kept its bulk's structure throughout"], "other_endings": [], "bonding": "shortest distance across 1.96 Å (Fe–O, the film's atom first); contacts within 1.17 times their covalent radii and 0.7 Å of both atoms' shortest: Fe–O 9.2 per nm² at 1.96–2.28 Å, Si–La 4.6 per nm² at 2.98 Å", "magnetism": ["bulk Fe₃Si is ferromagnetic, with 2.1 to 2.6 µB on Fe and 6.5 µB for each formula unit, which came lowest from 10 collinear starts in VASP's r²SCAN before it was relaxed, by 89 meV for each magnetic atom; longer and non-collinear orders weren't tried, and the real crystal's may differ", "in our DFT code's spheres, which differ from VASP's, its magnetic atoms nearest the interface have 2.6 to 2.7 µB on Fe, against 2.7 to 2.8 µB on Fe at the bare face; inside the slab they have 2.0 to 2.6 µB on Fe", "with spins started as in the bulk, the joined cell has 82.4 µB, and its parts 82.3"], "moments_of_the_structures_atoms_bohr_magnetons": [0.0, 0.0, -0.0, -0.0, 0.0, 0.0, -0.0, -0.0, 0.0, 0.0, 0.0, 0.0, 0.0, 0.0, 0.0, 0.0, -0.0, -0.0, 0.0, 0.0, 0.0, 0.0, 0.0, 0.0, 0.0, 0.0, -0.0, -0.0, 0.0, 0.0, 0.0, 0.0, 0.0, 0.0, 0.0, 0.0, 0.0, 0.0, 0.0, 0.0, 0.0, 0.0, -0.0, -0.0, 0.0, 0.0, 0.0, 0.0, 0.0, 0.0, 0.0, 0.0, 0.0, 0.0, 0.0, 0.0, -0.0, -0.0, 0.0, 0.0, 0.0, 0.0, 0.0, 0.0, 0.01, 0.01, 0.01, 0.01, -0.01, -0.01, 0.03, 0.03, 2.79, 2.61, 2.61, -0.11, 2.63, 2.03, 2.04, -0.09, 2.63, 2.01, 2.02, -0.09, 2.61, 2.18, 2.16, -0.08, 2.69, 1.89, 1.94, -0.08, 2.72, 2.59, 2.68, -0.06, 2.79, 2.61, 2.61, -0.11, 2.63, 2.04, 2.03, -0.09, 2.63, 2.02, 2.01, -0.09, 2.61, 2.16, 2.18, -0.08, 2.69, 1.94, 1.89, -0.08, 2.72, 2.68, 2.59, -0.06], "structure": {"cell_A": [[5.561, 0.0, 0.0], [0.0, 7.799, 0.0], [0.0, 0.0, 46.08]], "symbols": "O O La La O O Ta Ta O O O O O O O O Ta Ta O O La La O O O O La La O O Ta Ta O O O O O O O O Ta Ta O O La La O O O O La La O O Ta Ta O O O O O O O O Ta Ta O O La La O O Fe Fe Fe Si Fe Fe Fe Si Fe Fe Fe Si Fe Fe Fe Si Fe Fe Fe Si Fe Fe Fe Si Fe Fe Fe Si Fe Fe Fe Si Fe Fe Fe Si Fe Fe Fe Si Fe Fe Fe Si Fe Fe Fe Si", "substrate_atoms": 72, "positions_from_the_learned_potential_A": [[0.04, 1.83, 6.71], [2.74, 5.72, 6.72], [4.11, 3.58, 7.33], [4.24, 7.48, 7.33], [2.84, 1.55, 7.03], [5.5, 5.45, 7.03], [1.31, 1.71, 8.14], [1.47, 5.61, 8.14], [0.97, 7.57, 8.23], [1.81, 3.67, 8.24], [3.23, 6.16, 9.17], [5.11, 2.25, 9.16], [2.34, 1.47, 9.87], [0.44, 5.38, 9.88], [4.64, 0.03, 10.76], [3.71, 3.93, 10.77], [4.27, 5.82, 10.78], [4.07, 1.92, 10.78], [2.84, 6.1, 12.04], [5.51, 2.2, 12.04], [1.51, 4.0, 12.09], [1.27, 0.1, 12.09], [5.47, 5.78, 12.39], [2.87, 1.88, 12.39], [0.09, 0.25, 14.14], [2.69, 4.15, 14.14], [4.05, 2.03, 14.43], [4.29, 5.93, 14.43], [2.73, 7.74, 14.48], [0.06, 3.84, 14.48], [1.3, 0.18, 15.74], [1.48, 4.08, 15.74], [0.92, 6.01, 15.75], [1.86, 2.11, 15.75], [3.25, 4.61, 16.59], [5.09, 0.71, 16.59], [2.31, 7.71, 17.4], [0.47, 3.81, 17.4], [4.64, 6.32, 18.24], [3.7, 2.42, 18.24], [4.26, 4.35, 18.25], [4.08, 0.45, 18.25], [2.84, 4.59, 19.51], [5.51, 0.69, 19.51], [1.51, 2.49, 19.56], [1.27, 6.39, 19.56], [5.47, 4.27, 19.85], [2.87, 0.37, 19.85], [0.09, 6.54, 21.6], [2.69, 2.64, 21.6], [4.05, 0.52, 21.9], [4.29, 4.42, 21.9], [2.73, 6.23, 21.95], [0.06, 2.33, 21.95], [1.3, 6.46, 23.19], [1.48, 2.56, 23.19], [0.96, 4.5, 23.24], [1.82, 0.6, 23.24], [3.18, 2.98, 24.17], [5.17, 6.88, 24.17], [2.34, 6.25, 24.85], [0.45, 2.35, 24.85], [4.5, 4.64, 25.74], [3.85, 0.74, 25.74], [4.23, 2.66, 25.83], [4.12, 6.56, 25.83], [2.79, 2.8, 27.1], [5.56, 6.7, 27.1], [1.47, 0.73, 26.55], [1.32, 4.63, 26.55], [5.49, 2.6, 27.31], [2.86, 6.5, 27.31], [1.39, 2.74, 39.37], [2.78, 0.79, 39.37], [0.0, 0.79, 39.37], [4.17, 2.74, 39.37], [4.17, 0.79, 37.35], [0.0, 2.74, 37.35], [2.78, 2.74, 37.35], [1.39, 0.79, 37.35], [1.39, 2.74, 35.34], [2.78, 0.79, 35.34], [0.0, 0.79, 35.34], [4.17, 2.74, 35.34], [4.17, 0.79, 33.33], [0.0, 2.74, 33.33], [2.78, 2.74, 33.33], [1.39, 0.79, 33.33], [1.39, 2.74, 31.32], [2.78, 0.79, 31.32], [0.0, 0.79, 31.32], [4.17, 2.74, 31.32], [4.17, 0.79, 29.31], [0.0, 2.74, 29.31], [2.78, 2.74, 29.31], [1.39, 0.79, 29.31], [1.39, 6.64, 39.37], [2.78, 4.69, 39.37], [0.0, 4.69, 39.37], [4.17, 6.64, 39.37], [4.17, 4.69, 37.35], [0.0, 6.64, 37.35], [2.78, 6.64, 37.35], [1.39, 4.69, 37.35], [1.39, 6.64, 35.34], [2.78, 4.69, 35.34], [0.0, 4.69, 35.34], [4.17, 6.64, 35.34], [4.17, 4.69, 33.33], [0.0, 6.64, 33.33], [2.78, 6.64, 33.33], [1.39, 4.69, 33.33], [1.39, 6.64, 31.32], [2.78, 4.69, 31.32], [0.0, 4.69, 31.32], [4.17, 6.64, 31.32], [4.17, 4.69, 29.31], [0.0, 6.64, 29.31], [2.78, 6.64, 29.31], [1.39, 4.69, 29.31]], "relaxed_positions_A": [[0.04, 1.83, 6.71], [2.74, 5.72, 6.72], [4.11, 3.58, 7.33], [4.24, 7.48, 7.33], [2.84, 1.55, 7.03], [5.5, 5.45, 7.03], [1.31, 1.71, 8.14], [1.47, 5.61, 8.14], [0.97, 7.57, 8.23], [1.81, 3.67, 8.24], [3.23, 6.16, 9.17], [5.11, 2.25, 9.16], [2.34, 1.47, 9.87], [0.44, 5.38, 9.88], [4.64, 0.03, 10.76], [3.71, 3.93, 10.77], [4.27, 5.82, 10.78], [4.07, 1.92, 10.78], [2.84, 6.1, 12.04], [5.51, 2.2, 12.04], [1.51, 4.0, 12.09], [1.27, 0.1, 12.09], [5.47, 5.78, 12.39], [2.87, 1.88, 12.39], [0.09, 0.25, 14.14], [2.69, 4.15, 14.14], [4.05, 2.03, 14.43], [4.29, 5.93, 14.43], [2.73, 7.74, 14.48], [0.06, 3.84, 14.48], [1.3, 0.18, 15.74], [1.48, 4.08, 15.74], [0.92, 6.01, 15.75], [1.86, 2.11, 15.75], [3.25, 4.61, 16.59], [5.09, 0.71, 16.59], [2.31, 7.71, 17.4], [0.47, 3.81, 17.4], [4.64, 6.32, 18.24], [3.7, 2.42, 18.24], [4.26, 4.35, 18.25], [4.08, 0.45, 18.25], [2.84, 4.59, 19.51], [5.51, 0.69, 19.51], [1.51, 2.49, 19.56], [1.27, 6.39, 19.56], [5.47, 4.27, 19.85], [2.87, 0.37, 19.85], [0.09, 6.54, 21.6], [2.69, 2.64, 21.6], [4.05, 0.52, 21.9], [4.29, 4.42, 21.9], [2.73, 6.23, 21.95], [0.06, 2.33, 21.95], [1.3, 6.49, 23.21], [1.48, 2.59, 23.21], [0.93, 4.5, 23.22], [1.85, 0.6, 23.22], [3.22, 3.05, 24.1], [5.12, 6.94, 24.1], [2.31, 6.2, 24.85], [0.47, 2.3, 24.85], [4.57, 4.71, 25.71], [3.77, 0.81, 25.71], [4.24, 2.72, 25.77], [4.1, 6.62, 25.77], [2.8, 2.92, 27.02], [5.54, 6.82, 27.02], [1.5, 0.85, 26.78], [1.28, 4.75, 26.78], [5.49, 2.68, 27.29], [2.86, 6.58, 27.29], [1.39, 2.77, 39.58], [2.78, 0.82, 39.58], [0.0, 0.82, 39.58], [4.17, 2.77, 39.58], [4.17, 0.82, 37.57], [0.0, 2.77, 37.57], [2.78, 2.77, 37.57], [1.39, 0.82, 37.57], [1.39, 2.77, 35.56], [2.78, 0.82, 35.56], [0.0, 0.82, 35.56], [4.17, 2.77, 35.56], [4.18, 0.82, 33.58], [0.01, 2.77, 33.54], [2.77, 2.77, 33.53], [1.39, 0.82, 33.55], [1.39, 2.78, 31.49], [2.8, 0.82, 31.62], [-0.02, 0.83, 31.58], [4.17, 2.78, 31.48], [4.13, 0.83, 29.69], [-0.0, 2.74, 29.25], [2.76, 2.82, 29.3], [1.44, 0.83, 29.75], [1.39, 6.67, 39.58], [2.78, 4.72, 39.58], [0.0, 4.72, 39.58], [4.17, 6.67, 39.58], [4.17, 4.72, 37.57], [0.0, 6.67, 37.57], [2.78, 6.67, 37.57], [1.39, 4.72, 37.57], [1.39, 6.67, 35.56], [2.78, 4.72, 35.56], [0.0, 4.72, 35.56], [4.17, 6.67, 35.56], [4.17, 4.72, 33.58], [0.01, 6.67, 33.53], [2.77, 6.67, 33.54], [1.4, 4.72, 33.55], [1.4, 6.68, 31.49], [2.8, 4.73, 31.58], [-0.02, 4.72, 31.62], [4.17, 6.68, 31.48], [4.21, 4.73, 29.69], [0.02, 6.72, 29.3], [2.78, 6.64, 29.25], [1.34, 4.73, 29.75]], "largest_force_eV_per_A": 0.077}, "run_times": ["structure search with the learned potential PET-MAD and D3 (120 atoms): 235 s on 16 vCPUs (AMD EPYC).", "r²SCAN+rVV10 potentials and edges of a bulk crystal in our DFT code (24 atoms): 8 s on 16 vCPUs (AMD EPYC).", "HSE06 band edges of a bulk crystal in our DFT code (24 atoms): 14 s on 60 vCPUs (AMD EPYC).", "r²SCAN+rVV10 relaxation of a slab in our DFT code, 3 runs (48 to 120 atoms): 75 to 2,443 s each on 16 vCPUs (Intel Xeon).", "r²SCAN+rVV10 single point of a slab in our DFT code (120 atoms): 373 s on 60 vCPUs (Intel Xeon).", "r²SCAN+rVV10 single point of a slab in our DFT code, 2 runs (48 to 72 atoms): 67 to 90 s each on 16 vCPUs (Intel Xeon)."]}